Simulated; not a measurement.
{"series": "Sb clusters on bare wurtzite ZnO(10-10)", "what_changes": "the number of atoms", "about": "These values are gathered from the members' own records, and the series may have further members that aren't given here. A pair of members is compared in the methods that have both. The methods disagree on it if two put it in opposite orders, each by more than any stated margin, and it's otherwise too close to tell if one is within that margin. Signs are counted likewise. A percentage is null where the mean size is within the margin. Agreement between methods doesn't show that they're right.", "quantities": [{"quantity": "binding of the last atom, against a lone adatom, in eV", "methods_and_checks": ["Slab DFT in our DFT code, on the lowest flat and heaped clusters that a search with learned potentials and DFT found. Each semilocal method relaxed those, and any hybrid's or VASP's values are single points. A positive binding is a gain. One that breaks or much stretches a bond of the slab counts as reacted, and is used only where no other was found, or where most clusters react. A cluster is heaped if an atom sits on top of others, or stands over 1.2 Å above one and clearly further from the slab, so an upright one counts. Any other is called flat, and can be tilted, puckered or even three-dimensional. Either may be a saddle. This method missed our own marks against measurements. In r²SCAN+rVV10, dimers' binding on metals had a median error of 47% (0.09 eV; always guessing the measured median gives 34%), too strong in 6 of 14, with the right sign in 10 of 11 changes over 0.1 eV. Lone atoms' binding, nearly all on metals, had a median error of 26% (0.53 eV; always guessing the measured median gives 15%), too strong in 21 of 26, with the right sign in 48 of 62 changes over 0.1 eV. Whether the flat cluster of six is the lower gave the observed wetting in 50 of 59 pairs, and wrongly said 'wets' in 9 and 'does not wet' in 0, while guessing that metals alone are wetted gets 50. No nitride, silica or passivated face was among these. The search can miss a form's lowest cluster, and the slab, its mesh or a sheet's cell can be too small. A search of twice the effort from another seed, on 25 random pairs whose surface mostly stays intact, ended over 0.1 eV lower for 8 of 129 structures and as much higher for 1 (by at most 1.2 eV, or 11% of that one's binding against free atoms). It found 6 forms that the first hadn't, and missed 3. With a denser mesh (and a metal one layer thicker) or a wider sheet, the binding per atom of 12 clusters of four against free atoms moved by at most 0.09 eV (2%). Heaped less flat moved by at most 0.11 eV (10% of its mean size), but for one case whose new search missed the lowest heap, by 2.0 eV."], "members": [{"member": "2 atoms", "r²SCAN+rVV10": 1.56, "PBEsol": 1.89, "rev-vdW-DF2": 1.64, "HSE06+D3(BJ)": 1.64}, {"member": "3 atoms", "r²SCAN+rVV10": 0.92, "PBEsol": 1.03, "rev-vdW-DF2": 0.86}, {"member": "4 atoms", "note": "Its flat form's atoms differ in height by 1.0 Å, so that form isn't a level layer.", "r²SCAN+rVV10": 1.39, "PBEsol": 1.55, "rev-vdW-DF2": 1.34}, {"member": "5 atoms", "note": "Its flat form's atoms differ in height by 0.9 Å, so that form isn't a level layer.", "r²SCAN+rVV10": 0.66, "PBEsol": 0.79, "rev-vdW-DF2": 0.6}, {"member": "6 atoms", "note": "Its flat form's atoms differ in height by 1.0 Å, so that form isn't a level layer. Its own record lists doubts.", "r²SCAN+rVV10": 1.49, "PBEsol": 1.74, "rev-vdW-DF2": 1.59}], "agreement": {"margin": 0.05, "all methods": {"on_each_member's_sign": {"agree": 5, "disagree": 0}, "on_each_pair's_order": {"agree": 9, "disagree": 0, "too_close_to_tell": 1}}, "PBEsol against r²SCAN+rVV10": {"on_each_member's_sign": {"agree": 5, "disagree": 0}, "on_each_pair's_order": {"agree": 10, "disagree": 0}, "mean_difference": 0.196, "mean_absolute_difference_as_percent_of_the_mean_size": 16.3, "mean_absolute_difference_in_changes_between_members_as_percent_of_their_mean_size": 23.6}, "rev-vdW-DF2 against r²SCAN+rVV10": {"on_each_member's_sign": {"agree": 5, "disagree": 0}, "on_each_pair's_order": {"agree": 9, "disagree": 0, "too_close_to_tell": 1}, "mean_difference": 0.002, "mean_absolute_difference_as_percent_of_the_mean_size": 5.8, "mean_absolute_difference_in_changes_between_members_as_percent_of_their_mean_size": 19.4}}}, {"quantity": "heaped less flat, for the whole cluster (positive if flat is lower), in eV", "methods_and_checks": ["Slab DFT in our DFT code, on the lowest flat and heaped clusters that a search with learned potentials and DFT found. Each semilocal method relaxed those, and any hybrid's or VASP's values are single points. A positive binding is a gain. One that breaks or much stretches a bond of the slab counts as reacted, and is used only where no other was found, or where most clusters react. A cluster is heaped if an atom sits on top of others, or stands over 1.2 Å above one and clearly further from the slab, so an upright one counts. Any other is called flat, and can be tilted, puckered or even three-dimensional. Either may be a saddle. This method missed our own marks against measurements. In r²SCAN+rVV10, dimers' binding on metals had a median error of 47% (0.09 eV; always guessing the measured median gives 34%), too strong in 6 of 14, with the right sign in 10 of 11 changes over 0.1 eV. Lone atoms' binding, nearly all on metals, had a median error of 26% (0.53 eV; always guessing the measured median gives 15%), too strong in 21 of 26, with the right sign in 48 of 62 changes over 0.1 eV. Whether the flat cluster of six is the lower gave the observed wetting in 50 of 59 pairs, and wrongly said 'wets' in 9 and 'does not wet' in 0, while guessing that metals alone are wetted gets 50. No nitride, silica or passivated face was among these. The search can miss a form's lowest cluster, and the slab, its mesh or a sheet's cell can be too small. A search of twice the effort from another seed, on 25 random pairs whose surface mostly stays intact, ended over 0.1 eV lower for 8 of 129 structures and as much higher for 1 (by at most 1.2 eV, or 11% of that one's binding against free atoms). It found 6 forms that the first hadn't, and missed 3. With a denser mesh (and a metal one layer thicker) or a wider sheet, the binding per atom of 12 clusters of four against free atoms moved by at most 0.09 eV (2%). Heaped less flat moved by at most 0.11 eV (10% of its mean size), but for one case whose new search missed the lowest heap, by 2.0 eV."], "members": [{"member": "3 atoms", "r²SCAN+rVV10": 0.91, "PBEsol": 0.96, "rev-vdW-DF2": 0.94}, {"member": "4 atoms", "note": "Its flat form's atoms differ in height by 1.0 Å, so that form isn't a level layer.", "r²SCAN+rVV10": 0.36, "PBEsol": 0.2, "rev-vdW-DF2": 0.32, "HSE06+D3(BJ)": 0.46}, {"member": "5 atoms", "note": "Its flat form's atoms differ in height by 0.9 Å, so that form isn't a level layer.", "r²SCAN+rVV10": -0.04, "PBEsol": -0.01, "rev-vdW-DF2": -0.05}, {"member": "6 atoms", "note": "Its flat form's atoms differ in height by 1.0 Å, so that form isn't a level layer. Its own record lists doubts.", "r²SCAN+rVV10": 0.01, "PBEsol": -0.03, "rev-vdW-DF2": 0.04, "HSE06+D3(BJ)": 0.01}], "agreement": {"margin": 0.05, "all methods": {"on_each_member's_sign": {"agree": 2, "disagree": 0, "too_close_to_tell": 2}, "on_each_pair's_order": {"agree": 5, "disagree": 0, "too_close_to_tell": 1}}, "PBEsol against r²SCAN+rVV10": {"on_each_member's_sign": {"agree": 2, "disagree": 0, "too_close_to_tell": 2}, "on_each_pair's_order": {"agree": 5, "disagree": 0, "too_close_to_tell": 1}, "mean_difference": -0.03, "mean_absolute_difference_as_percent_of_the_mean_size": 21.2, "mean_absolute_difference_in_changes_between_members_as_percent_of_their_mean_size": 21.9}, "rev-vdW-DF2 against r²SCAN+rVV10": {"on_each_member's_sign": {"agree": 2, "disagree": 0, "too_close_to_tell": 2}, "on_each_pair's_order": {"agree": 5, "disagree": 0, "too_close_to_tell": 1}, "mean_difference": 0.0025, "mean_absolute_difference_as_percent_of_the_mean_size": 8.3, "mean_absolute_difference_in_changes_between_members_as_percent_of_their_mean_size": 7.8}, "HSE06+D3(BJ) against r²SCAN+rVV10": {"on_each_member's_sign": {"agree": 1, "disagree": 0, "too_close_to_tell": 1}, "on_each_pair's_order": {"agree": 1, "disagree": 0}, "mean_difference": 0.05, "mean_absolute_difference_as_percent_of_the_mean_size": 27.0, "mean_absolute_difference_in_changes_between_members_as_percent_of_their_mean_size": 28.6}}}]}